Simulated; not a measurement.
{"title": "Ordered monolayers of R–SH (R = 1H,1H,2H,2H-perfluorodecyl) on bare Re(0001)", "method": "Plane-wave PAW DFT in VASP 6.6.1, at 0 K with no vibrations. rev-vdW-DF2 relaxed the structures, and r²SCAN+rVV10, optB88-vdW and BEEF-vdW are single points on those. The three vdW-DFs use VASP's recommended PAW datasets at 500 eV, and r²SCAN+rVV10 harder ones at 600 eV. The single points have real-space projectors, a dipole correction and on a metal a finer mesh of k-points than the relaxations. Smearing is Gaussian, of 0.15 eV on a metal and otherwise 0.03, and energies are extrapolated to none. At each density, rigid molecules with extended chains were packed from random starts, the learned potential PET-MAD-S with D3 relaxed and varied the best of those, and DFT relaxed the lowest few. The free molecule is the lowest of up to four conformers, with its chain extended. Where a layer seemed to lie too high it had a further start, which was built from a like layer with another tail or on a like face, or came from a longer search on the potential.", "known_errors": "This kind of calculation missed our marks against measured monolayers, each of which was compared at its measured density, or else at the one with the lowest energy per molecule. For 33 layers the change of work function was off by 0.5 to 0.6 eV (69 to 87%, by the functional), mostly too negative, which is about as poor as guessing one value. Only 8 of those were measured from a clean face, and there rev-vdW-DF2 was off by 0.4 eV (56%). The tilts of 22 were off by 23° (109%), mostly too large. The thicknesses of 13 were off by 18%, and the densities of 18 by 19%, both mostly too small. The energies are unchecked. A second, harder search of 55 random layers found a packing over 0.1 eV lower for 3 of them, by up to 0.3 eV (16%). It moved their changes of work function, which depend strongly on the packing, by about 0.14 eV (12%) on average, and by up to 1.6 eV. Finer k-points moved 16 layers' energies by at most 0.02 eV (0.3% on average). The layer is a perfect crystal with at most three molecules in its cell, on a flat face. So small a cell can space the heads unevenly, which overstates a layer's crowding. A real layer has disordered chains, domains and pinholes, and may rebuild the face, as thiolates do on Cu, Ag and Au by binding adatoms. The search started from the stated form of the head, with acidic protons free to move, so another form may be lower. No barrier to forming the layer, or to its falling apart, was calculated. The energies leave out the entropy that a gas loses on binding, and any solvent, so they don't by themselves say which density forms. ", "face": {"name": "bare Re(0001)", "made": "The slab was cut from the bulk crystal, with 4 atomic layers. The lowest 2 are held at the bulk's places. It keeps the lattice constants of r²SCAN+rVV10, and was relaxed again in each layer's own cell."}, "molecule": {"formula": "C₁₀H₅F₁₇S", "smiles": "SCCC(F)(F)C(F)(F)C(F)(F)C(F)(F)C(F)(F)C(F)(F)C(F)(F)C(F)(F)F", "R": "1H,1H,2H,2H-perfluorodecyl"}, "equation": "R–SH → RS* + ½ H₂", "notation": "* marks what is on the face, and a negative energy is downhill from the clean face and the gas. A tilt is from the face's normal, and the thickness runs from the clean face's highest atom to each molecule's highest, both other than H, and is averaged over the cell's molecules. The change of work function is that of the vacuum level over the face, against that under the slab.", "layers": [{"molecules_per_nm²": 3.81, "area_per_molecule_Å²": 26.2, "molecules_in_the_cell": 1, "k_points": "9×9", "energy_of_the_equation_per_molecule_eV": {"rev-vdW-DF2": -2.66, "r²SCAN+rVV10": -3.09, "optB88-vdW": -3.04, "BEEF-vdW": -2.38}, "energy_per_area_in_rev-vdW-DF2_eV_per_nm²": -10.1, "work_function_of_the_clean_slab_eV": {"rev-vdW-DF2": 5.28, "r²SCAN+rVV10": 5.19, "optB88-vdW": 5.26, "BEEF-vdW": 5.24}, "tilt_of_each_tail_degrees": [13], "thickness_Å": 14.8, "gauche_bonds_within_the_cell's_tails": 1, "each_molecule's_bonds_to_the_face_Å": ["S–Re 2.41, S–Re 2.42, S–Re 2.43"], "packings_relaxed_with_the_potential": 56, "DFT's_other_packings_above_it_eV_per_molecule": [0.08, 0.1]}, {"molecules_per_nm²": 3.05, "area_per_molecule_Å²": 32.8, "molecules_in_the_cell": 1, "k_points": "6×9", "energy_of_the_equation_per_molecule_eV": {"rev-vdW-DF2": -2.72, "r²SCAN+rVV10": -3.22, "optB88-vdW": -3.09, "BEEF-vdW": -2.47}, "energy_per_area_in_rev-vdW-DF2_eV_per_nm²": -8.3, "work_function_of_the_clean_slab_eV": {"rev-vdW-DF2": 5.26, "r²SCAN+rVV10": 5.17, "optB88-vdW": 5.25, "BEEF-vdW": 5.23}, "tilt_of_each_tail_degrees": [46], "thickness_Å": 12.5, "gauche_bonds_within_the_cell's_tails": 0, "each_molecule's_bonds_to_the_face_Å": ["S–Re 2.37, S–Re 2.38, S–Re 2.41"], "packings_relaxed_with_the_potential": 80, "DFT's_other_packings_above_it_eV_per_molecule": [0.13, 0.15]}, {"molecules_per_nm²": 2.54, "area_per_molecule_Å²": 39.3, "molecules_in_the_cell": 1, "k_points": "6×8", "energy_of_the_equation_per_molecule_eV": {"rev-vdW-DF2": -2.82, "r²SCAN+rVV10": -3.15, "optB88-vdW": -3.13, "BEEF-vdW": -2.58}, "energy_per_area_in_rev-vdW-DF2_eV_per_nm²": -7.2, "work_function_of_the_clean_slab_eV": {"rev-vdW-DF2": 5.28, "r²SCAN+rVV10": 5.18, "optB88-vdW": 5.25, "BEEF-vdW": 5.22}, "tilt_of_each_tail_degrees": [51], "thickness_Å": 11.3, "gauche_bonds_within_the_cell's_tails": 0, "each_molecule's_bonds_to_the_face_Å": ["S–Re 2.40, S–Re 2.40, S–Re 2.92"], "packings_relaxed_with_the_potential": 74, "DFT's_other_packings_above_it_eV_per_molecule": [0.19, 0.19]}], "between_the_densities": {"molecules_per_nm²_with_the_lowest_energy_per_molecule": {"rev-vdW-DF2": 2.54, "r²SCAN+rVV10": 3.05, "optB88-vdW": 2.54, "BEEF-vdW": 2.54}, "one_density_is_within_0.05_eV_of_the_lowest_in_every_method": false, "energy_of_each_added_molecule_eV": {"from 2.54 to 3.05 per nm²": {"rev-vdW-DF2": -2.3, "r²SCAN+rVV10": -3.6, "optB88-vdW": -2.9, "BEEF-vdW": -1.9}, "from 3.05 to 3.81 per nm²": {"rev-vdW-DF2": -2.4, "r²SCAN+rVV10": -2.6, "optB88-vdW": -2.8, "BEEF-vdW": -2.1}}, "note": "An added molecule's energy is a small difference between two layers, which magnifies their errors several times."}, "structure_of_one_layer": {"molecules_per_nm²": 3.05, "cell_Å": [[-5.503, -4.766, 0.0], [4.127, -2.383, 0.0], [0.0, 0.0, 42.0]], "atoms_Å": ["Re 0.00 -3.18 1.00 held", "Re 1.38 -3.97 3.23 held", "Re -0.01 -3.18 5.51", "Re 1.31 -4.02 7.73", "Re -2.75 -3.18 1.00 held", "Re -1.38 -3.97 3.23 held", "Re -2.76 -3.18 5.53", "Re -1.37 -3.99 7.62", "Re 1.38 -0.79 1.00 held", "Re 2.75 -1.59 3.23 held", "Re 1.37 -0.80 5.51", "Re 2.74 -1.52 7.71", "Re 2.75 -3.18 1.00 held", "Re 0.00 -1.59 3.23 held", "Re 2.74 -3.18 5.61", "Re 0.02 -1.61 7.67", "Re -1.38 -5.56 1.00 held", "Re -4.13 -3.97 3.23 held", "Re -1.39 -5.57 5.53", "Re -4.12 -3.97 7.61", "S 2.76 -3.21 9.43", "C 2.84 -3.68 11.22", "C 2.54 -5.17 11.36", "C 2.77 -5.60 12.80", "F 2.06 -4.79 13.65", "F 4.11 -5.45 13.12", "C 2.38 -7.09 13.10", "F 3.28 -7.89 12.43", "F 1.14 -7.33 12.57", "C 2.37 -7.46 14.62", "F 3.60 -7.16 15.14", "F 1.43 -6.68 15.23", "C 2.04 -8.95 14.96", "F 2.97 -9.75 14.37", "F 0.81 -9.25 14.43", "C 1.98 -9.26 16.51", "F 3.20 -9.00 17.05", "F 1.06 -8.43 17.06", "C 1.57 -10.73 16.87", "F 0.26 -10.92 16.53", "F 2.33 -11.60 16.16", "C 1.74 -11.07 18.40", "F 1.35 -10.01 19.17", "F 3.05 -11.33 18.65", "C 0.92 -12.32 18.86", "F 1.15 -13.36 18.02", "F 1.32 -12.67 20.10", "F -0.40 -12.06 18.88", "H 2.09 -3.06 11.73", "H 3.85 -3.41 11.55", "H 3.20 -5.77 10.70", "H 1.50 -5.39 11.07"]}, "run_times": ["rev-vdW-DF2 relaxation of a molecule in VASP, with the learned potential PET-MAD-S choosing the steps, 2 runs (33 atoms): 560 to 885 s each on 32 vCPUs (AMD EPYC).", "single points of a molecule in VASP, in rev-vdW-DF2, optB88-vdW, BEEF-vdW (33 atoms): 979 s on 32 vCPUs (AMD EPYC).", "single points of a molecule in VASP, in r²SCAN+rVV10 (33 atoms): 434 s on 32 vCPUs (AMD EPYC).", "rev-vdW-DF2 relaxation of a molecule in VASP, with the learned potential PET-MAD-S choosing the steps (2 atoms): 160 s on 8 vCPUs (AMD EPYC).", "single points of a molecule in VASP, in rev-vdW-DF2, optB88-vdW, BEEF-vdW (2 atoms): 206 s on 8 vCPUs (AMD EPYC).", "single points of a molecule in VASP, in r²SCAN+rVV10 (2 atoms): 183 s on 8 vCPUs (AMD EPYC).", "search over packings with the learned potential PET-MAD-S and D3, 3 runs (48 to 56 atoms): 288 to 293 s each on 16 vCPUs (Intel Xeon).", "rev-vdW-DF2 relaxation in VASP, with the learned potential PET-MAD-S choosing the steps, 11 runs (16 to 48 atoms): 680 to 5,328 s each on 16 vCPUs (AMD EPYC, Intel Xeon).", "single points in VASP, in rev-vdW-DF2, optB88-vdW, BEEF-vdW, 7 runs (16 to 48 atoms): 2,708 to 6,836 s each on 16 vCPUs (AMD EPYC).", "single points in VASP, in r²SCAN+rVV10, 6 runs (16 to 56 atoms): 2,511 to 7,972 s each on 32 vCPUs (AMD EPYC, Intel Xeon).", "single points in VASP, in rev-vdW-DF2, with spin (48 atoms): 1,545 s on 16 vCPUs (AMD EPYC).", "rev-vdW-DF2 relaxation in VASP, with the learned potential PET-MAD-S choosing the steps, 7 runs (52 to 56 atoms): 2,262 to 5,704 s each on 32 vCPUs (AMD EPYC, Intel Xeon).", "single points in VASP, in rev-vdW-DF2, optB88-vdW, BEEF-vdW, 3 runs (52 to 56 atoms): 3,293 to 5,537 s each on 32 vCPUs (AMD EPYC, Intel Xeon).", "single points in VASP, in rev-vdW-DF2, with spin, 2 runs (52 to 56 atoms): 1,110 to 1,237 s each on 32 vCPUs (AMD EPYC)."]}